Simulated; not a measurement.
{"formula": "V10Ge6B", "space_group": "P-31m", "property": "plasma frequency and Fermi velocity", "method": {"name": "r²SCAN", "program": "The DFT code and BoltzTraP2 26.3.1", "known_error": "In our tests on 28 metals, its plasma frequencies missed the measured ones by 13% in the median and were mostly too high, most of all in the magnets Fe and FeSn, at 1.7 and 2.6 times the measured."}, "notes": ["BoltzTraP2 interpolated the bands from 869 irreducible k-points. The sums over the Fermi surface are at 300 K, without spin–orbit coupling. The plasma frequency is Drude's, unscreened. All electrons are taken to have one mean free path λ, which isn't calculated. Correlations that make electrons heavier are left out.", "These are the figures of the magnetic order that is given, and can change much with that order."], "caution": "The crystal's structure or ground state is in some doubt; see the notes after the results.", "values": {"plasma_frequency_eV": 2.44, "rms_fermi_velocity_1e5_m_per_s": 2.18, "resistivity_times_mean_free_path_1e-16_ohm_m2": 19.3, "lowest_plasma_frequency_eV": 2.34, "highest_plasma_frequency_eV": 2.48, "resistivity_times_mean_free_path_along_best_axis_1e-16_ohm_m2": 18.3, "resistivity_times_mean_free_path_along_worst_axis_1e-16_ohm_m2": 21.5, "spin_polarisation_of_current_percent": 4}, "structure": {"cell": {"a": 7.254, "c": 4.915}, "sites": [["V", "2c", "1/3", "2/3", 0], ["V", "2d", "1/3", "2/3", 0.5], ["V", "6k", 0.2401, 0, 0.2521], ["Ge", "6k", 0.3956, 0, 0.7479], ["B", "1a", 0, 0, 0]], "relaxed_in": "r²SCAN", "starting_structure": "a guess, made by putting other elements into another crystal's structure, and relaxing or resizing it with learned potentials"}, "ground_state": {"method": "r²SCAN", "program": "dft", "energy_above_hull_meV_per_atom": 0, "magnetic_order": "ferrimagnetic", "kind_of_order_is_decided_in_this_method": false}, "notes_on_the_results": {"notes": ["The plasma frequency is 2.48 eV in the ab plane and 2.34 along c, with a root mean square of 2.44.", "The resistivity times λ is 18.3 × 10⁻¹⁶ Ω m² in the ab plane and 21.5 along c, with a harmonic mean of 19.3.", "The mean plasma frequency is 1.76 eV for the majority spin and 1.69 eV for the minority spin, which add in squares. In these sums the two spins have 0.38 and 0.25 states per eV and atom, with root-mean-square velocities of 2.02 and 2.40 × 10⁵ m/s. With one relaxation time, the current's spin polarisation is 4%, in favour of the majority spin.", "The remaining notes are on the crystal's structure and ground state.", "The magnetic order is undecided, since the lowest states are too close to rank with confidence. DFT often gives a metal weak moments that the real one lacks, so this one's may not be real."]}, "run_times": {"this_property": ["r²SCAN single point with band energies, 8 runs (17 atoms, 490 k-points, spin-polarised): from 38 s (bands at 64 k-points) to 91 s (bands at 320 k-points) on 16 vCPUs (AMD EPYC), summing to 8.1 min.", "BoltzTraP2, band interpolation and Boltzmann transport, 4 runs (17 atoms): from 6 s (21 bands, 64 irreducible k-points) to 13 s (23 bands, 869 irreducible k-points) on 4 vCPUs, summing to 31 s.", "Together these used 2.2 vCPU-hours."]}}